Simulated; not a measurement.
{"material": "amorphous Si₁₆Ge₈S₄₉.₄Se₂₆.₆", "family": "chalcogenide glasses", "design": {"Ge": 8, "As": 0, "Sb": 0, "Si": 16, "Ga": 0, "chalcogens": {"S": 65, "Se": 35}}, "nominal_atomic_percent": {"Si": 16, "Ge": 8, "S": 49.4, "Se": 26.6}, "method": "One small cell of this glass, which a learned potential quenched from the melt. r²SCAN-D3 in the DFT code relaxed the atoms without spin, in a cell whose volume the potential had set, and HSE06 was run on the result. A gap lies between a cell's highest filled and lowest empty levels at Γ. The gap without tail states leaves about four orbitals per hundred atoms out of each band. The formation energy is from the elements' crystals, with no correction. The quench is many orders of magnitude faster than any real melt's, and the glass has no hydrogen or pores, so a deposited film may be denser or lighter. This composition may crystallise or unmix when it is really melted. In tests r²SCAN-D3 lowered the potential's resting cells by 20 to 75 meV/atom, so the potential's structures are approximate.", "check_against_measurements": "None of these values has been checked against measurements.", "atoms_in_the_cell": {"Ge": 6, "S": 39, "Se": 21, "Si": 13}, "shows_crystalline_order": false, "formation_energy_ev_per_atom": -0.338, "r2scan_gap_ev": 1.819, "r2scan_gap_without_tail_states_ev": 2.416, "hse06_gap_ev": 2.58, "hse06_gap_without_tail_states_ev": 3.147, "relaxation": {"converged": true, "steps": 37, "energy_change_ev": -2.256, "largest_force_left_ev_per_angstrom": 0.063}, "structure_from_the_learned_potential": {"cubic_cell_side_angstrom": 13.601, "positions_angstrom": {"Ge": [[6.39, 8.538, 0.491], [1.561, 0.119, 4.649], [11.472, 12.487, 9.246], [8.237, 7.106, 3.201], [1.069, 3.085, 3.174], [3.481, 0.016, 12.38]], "S": [[3.583, 8.718, 5.03], [7.756, 10.307, 0.302], [9.909, 8.258, 2.246], [13.57, 6.034, 9.58], [2.721, 0.474, 10.32], [7.989, 10.623, 9.272], [6.16, 5.185, 13.528], [10.075, 13.103, 7.588], [11.118, 10.738, 4.988], [2.361, 12.089, 13.564], [5.399, 12.45, 12.348], [7.312, 13.568, 1.452], [2.32, 1.273, 2.904], [5.823, 0.728, 7.768], [4.953, 11.796, 5.51], [12.341, 5.839, 3.186], [11.075, 5.818, 13.471], [2.209, 4.537, 4.479], [7.794, 3.507, 6.305], [9.355, 0.232, 4.284], [8.376, 7.135, 5.453], [2.486, 0.38, 6.68], [9.288, 3.814, 11.368], [4.791, 4.069, 7.413], [2.152, 10.403, 7.394], [0.713, 3.858, 1.102], [0.465, 7.447, 6.256], [4.937, 11.237, 2.136], [6.401, 6.834, 5.961], [3.093, 6.987, 8.128], [8.954, 5.113, 2.493], [10.533, 12.218, 11.28], [7.856, 10.771, 3.773], [9.965, 2.169, 1.358], [3.721, 2.001, 13.413], [1.174, 12.728, 10.07], [3.318, 5.458, 3.016], [12.685, 2.652, 4.119], [5.151, 1.676, 4.78]], "Se": [[7.485, 5.874, 9.145], [12.123, 10.446, 8.295], [4.216, 5.46, 12.525], [6.038, 7.758, 2.687], [9.65, 1.612, 11.478], [8.698, 9.109, 10.726], [7.408, 6.851, 12.732], [12.969, 6.966, 13.419], [13.181, 0.526, 9.437], [10.693, 10.051, 11.631], [11.2, 1.485, 13.241], [1.045, 3.93, 7.269], [8.502, 9.823, 7.27], [12.907, 0.724, 5.131], [13.462, 3.821, 9.333], [10.673, 12.091, 1.757], [3.758, 3.316, 11.629], [1.636, 11.49, 3.92], [4.284, 8.983, 13.086], [7.445, 3.742, 10.176], [2.057, 7.074, 2.212]], "Si": [[10.395, 11.091, 6.974], [6.64, 5.083, 7.18], [5.937, 2.492, 6.575], [0.204, 5.858, 1.62], [2.326, 8.379, 6.711], [9.736, 11.798, 3.805], [4.295, 11.19, 0.084], [9.329, 0.288, 2.134], [10.655, 6.274, 1.92], [4.526, 0.174, 6.163], [3.083, 10.737, 5.5], [7.04, 11.48, 1.915], [1.16, 6.157, 7.795]]}}, "structure_relaxed_by_dft": {"cubic_cell_side_angstrom": 13.601, "positions_angstrom": {"Ge": [[6.303, 8.863, 0.235], [1.572, 13.46, 4.714], [11.305, 12.591, 9.453], [8.048, 7.243, 2.936], [1.302, 2.963, 3.452], [3.226, 0.067, 11.981]], "S": [[3.504, 8.455, 5.26], [7.738, 10.586, 0.006], [9.843, 8.238, 2.081], [13.092, 6.571, 9.804], [2.346, 12.684, 10.163], [8.201, 10.123, 9.58], [5.655, 5.517, 13.378], [9.793, 13.157, 7.879], [11.091, 11.056, 5.131], [2.384, 12.514, 0.107], [5.331, 12.988, 12.224], [7.84, 0.204, 1.026], [2.377, 1.081, 3.032], [5.68, 0.535, 8.057], [5.032, 11.472, 5.827], [11.949, 5.599, 2.986], [10.805, 5.733, 13.248], [2.542, 4.584, 4.408], [8.029, 2.986, 6.567], [9.491, 0.566, 4.133], [8.238, 7.237, 5.163], [2.526, 0.22, 6.71], [9.807, 3.185, 9.999], [5.028, 3.935, 7.406], [2.094, 10.271, 7.548], [0.714, 3.562, 1.369], [0.33, 7.3, 6.479], [5.162, 11.932, 2.071], [6.458, 6.207, 5.543], [2.856, 6.923, 8.494], [8.524, 5.189, 2.159], [10.501, 11.967, 11.516], [7.99, 11.073, 3.543], [10.509, 2.361, 1.303], [2.608, 2.188, 12.178], [0.47, 12.774, 10.964], [3.239, 5.546, 2.753], [13.388, 2.67, 5.071], [5.41, 1.288, 4.918]], "Se": [[7.98, 5.961, 8.704], [12.163, 10.683, 8.378], [3.948, 5.367, 11.946], [5.941, 8.159, 2.47], [9.508, 1.539, 11.394], [9.256, 8.694, 10.796], [7.082, 7.004, 12.538], [12.919, 6.469, 13.266], [12.909, 0.709, 9.839], [11.161, 9.941, 11.7], [11.288, 1.688, 12.938], [0.707, 3.911, 8.298], [8.603, 9.753, 7.399], [12.916, 0.508, 4.971], [0.301, 4.613, 10.581], [11.01, 12.245, 1.79], [4.042, 3.337, 10.846], [1.798, 11.237, 3.994], [4.162, 9.548, 13.106], [7.901, 4.365, 10.39], [1.66, 7.016, 2.203]], "Si": [[10.332, 11.229, 7.138], [6.949, 4.769, 7.044], [6.068, 2.175, 6.737], [13.595, 5.54, 1.637], [2.212, 8.224, 6.947], [9.852, 12.09, 3.754], [4.367, 11.741, 0.097], [9.718, 0.514, 1.995], [10.346, 6.188, 1.681], [4.592, 13.499, 6.319], [3.128, 10.511, 5.703], [7.25, 11.836, 1.67], [0.852, 6.185, 8.212]]}}, "run_times": ["a learned potential's quench at 0.5 K/ps in LAMMPS, 4 melts to a run, 4 runs (399 to 401 atoms): 3,884 to 4,084 s each on 4 vCPUs (Intel Xeon).", "a learned potential's quench of 6 small cells in LAMMPS (79 atoms): 173 s on 4 vCPUs (AMD EPYC).", "r²SCAN-D3 relaxation, 6 runs (79 to 83 atoms): 74 to 192 s each on 16 vCPUs (AMD EPYC).", "r²SCAN-D3 single point, 6 runs (79 to 83 atoms): 7 to 29 s each on 16 vCPUs (AMD EPYC, Intel Xeon).", "HSE06 single point, 6 runs (79 to 83 atoms): 19 to 78 s each on 16 vCPUs (AMD EPYC, Intel Xeon)."]}